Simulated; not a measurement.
{"formula": "MoO3", "space_group": "Cmcm", "property": "infrared spectrum", "method": {"name": "r²SCAN, from the harmonic vibrations at Γ and the Born charges", "program": "dft", "known_error": "In our tests of r²SCAN on 200 measured infrared and Raman lines of 41 crystals, half of the frequencies were within 1.6% and nine in ten within 7%, soft ones worst, but no intensity was compared with a measurement."}, "notes": ["By symmetry, the optical modes are 3Ag + 3B1g + B2g + 2B3g, seen in Raman spectra alone; 3B1u + 4B2u + 3B3u, seen in infrared spectra alone; and 2Au, seen in neither.", "Only a few kinds of bond are examined in naming a mode's motion, so it may also stretch others.", "The lines are at their harmonic, transverse frequencies. Stability away from Γ wasn't calculated. Intensities are areas, averaged over directions and for a mole of the formula as it's written. A relative one has the largest as 100, and is null where symmetry forbids the line. Brackets give the direction of the field that is absorbed. Only the main shares of the kinetic energy are given.", "The remaining notes are on the crystal's structure and ground state.", "A crystal with this formula and space group has been made, but this one began from another, predicted structure, and needn't have the same arrangement of atoms.", "The gap in r²SCAN is typically 20 to 30% too narrow, by our tests."], "caution": "The crystal's structure or ground state is in some doubt; see the notes after the results.", "structure": {"cell": {"a": 5.577, "b": 5.627, "c": 7.285}, "sites": [["Mo", "4c", 0, 0.0843, 0.25], ["O", "4a", 0, 0, 0], ["O", "8g", 0.2414, 0.2761, 0.25]], "relaxed_in": "r²SCAN", "starting_structure": "a guess, made by putting other elements into another crystal's structure, and relaxing or resizing it with learned potentials"}, "values": {"infrared_active_lines": 10, "strongest_line_cm-1": 138, "its_intensity_km_per_mol": 2983, "total_intensity_km_per_mol": 8975, "highest_polar_longitudinal_frequency_cm-1": 996, "lines": [{"frequency_cm-1": 95, "symmetry": "B1g", "relative_intensity": null, "raman_active": true, "kinetic_energy": "Mo 64%, O 36%"}, {"frequency_cm-1": 138, "symmetry": "B1u (∥ c)", "relative_intensity": 100, "raman_active": false, "kinetic_energy": "O 69%, Mo 31%", "motion": "stretches Mo–O"}, {"frequency_cm-1": 145, "symmetry": "Ag", "relative_intensity": null, "raman_active": true, "kinetic_energy": "Mo 70%, O 30%"}, {"frequency_cm-1": 219, "symmetry": "B3u (∥ a)", "relative_intensity": 0, "raman_active": false, "kinetic_energy": "O 100%"}, {"frequency_cm-1": 261, "symmetry": "Au", "relative_intensity": null, "raman_active": false, "kinetic_energy": "O 100%"}, {"frequency_cm-1": 268, "symmetry": "B3g", "relative_intensity": null, "raman_active": true, "kinetic_energy": "O 71%, Mo 29%"}, {"frequency_cm-1": 282, "symmetry": "B2u (∥ b)", "relative_intensity": 0, "raman_active": false, "kinetic_energy": "O 99%"}, {"frequency_cm-1": 284, "symmetry": "B2g", "relative_intensity": null, "raman_active": true, "kinetic_energy": "O 100%"}, {"frequency_cm-1": 284, "symmetry": "B1g", "relative_intensity": null, "raman_active": true, "kinetic_energy": "O 76%, Mo 24%"}, {"frequency_cm-1": 300, "symmetry": "B1u (∥ c)", "relative_intensity": 3, "raman_active": false, "kinetic_energy": "O 97%"}, {"frequency_cm-1": 313, "symmetry": "Au", "relative_intensity": null, "raman_active": false, "kinetic_energy": "O 100%"}, {"frequency_cm-1": 348, "symmetry": "Ag", "relative_intensity": null, "raman_active": true, "kinetic_energy": "O 78%, Mo 22%"}, {"frequency_cm-1": 352, "symmetry": "B2u (∥ b)", "relative_intensity": 7, "raman_active": false, "kinetic_energy": "O 77%, Mo 23%"}, {"frequency_cm-1": 360, "symmetry": "B3u (∥ a)", "relative_intensity": 8, "raman_active": false, "kinetic_energy": "O 79%, Mo 21%"}, {"frequency_cm-1": 478, "symmetry": "B3g", "relative_intensity": null, "raman_active": true, "kinetic_energy": "Mo 71%, O 29%"}, {"frequency_cm-1": 556, "symmetry": "B1u (∥ c)", "relative_intensity": 78, "raman_active": false, "kinetic_energy": "O 100%", "motion": "stretches Mo–O"}, {"frequency_cm-1": 769, "symmetry": "B1g", "relative_intensity": null, "raman_active": true, "kinetic_energy": "O 88%", "motion": "stretches Mo–O"}, {"frequency_cm-1": 775, "symmetry": "B3u (∥ a)", "relative_intensity": 66, "raman_active": false, "kinetic_energy": "O 88%", "motion": "stretches Mo–O"}, {"frequency_cm-1": 856, "symmetry": "B2u (∥ b)", "relative_intensity": 37, "raman_active": false, "kinetic_energy": "O 91%", "motion": "stretches Mo–O"}, {"frequency_cm-1": 868, "symmetry": "Ag", "relative_intensity": null, "raman_active": true, "kinetic_energy": "O 92%", "motion": "stretches Mo–O"}, {"frequency_cm-1": 963, "symmetry": "B2u (∥ b)", "relative_intensity": 0, "raman_active": false, "kinetic_energy": "O 100%", "motion": "stretches Mo–O"}]}, "ground_state": {"method": "r²SCAN", "program": "dft", "energy_above_hull_meV_per_atom": 5, "magnetic_order": "none"}, "notes_on_the_results": {"notes": ["The Born charges, as means over directions and each element's atoms, are 7.64 for Mo and −2.55 for O. A line's dipole needn't follow from the mean Born charges, since their principal values run from 5.51 to 10.35 for Mo and from −8.31 to −0.73 for O.", "The remaining notes are on the crystal's structure and ground state.", "The crystal lies 5 meV per atom above another structure of this formula, one built by analogy with a form of WO₃, in space group P-1."]}, "run_times": {"this_property": ["r²SCAN DFPT Γ-point phonons, permittivity and Born charges with their ground state (8 atoms, 144 k-points, further k-points of its own for the field's response): 18 s on 16 vCPUs (AMD EPYC).", "r²SCAN DFPT Γ-point phonons with their ground state (8 atoms, 486 k-points): 23 s on 16 vCPUs (AMD EPYC).", "Together these used 11 vCPU-minutes."]}}